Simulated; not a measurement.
{"formula": "AcCrOSe2", "space_group": "C2/m", "property": "plasma frequency and Fermi velocity", "method": {"name": "r²SCAN", "program": "The DFT code and BoltzTraP2 26.3.1", "known_error": "In our tests on 28 metals, its plasma frequencies missed the measured ones by 13% in the median and were mostly too high, most of all in the magnets Fe and FeSn, at 1.7 and 2.6 times the measured."}, "notes": ["BoltzTraP2 interpolated the bands from 1068 irreducible k-points. The sums over the Fermi surface are at 300 K, without spin–orbit coupling. The plasma frequency is Drude's, unscreened. All electrons are taken to have one mean free path λ, which isn't calculated. Correlations that make electrons heavier are left out.", "These are the figures of the magnetic order that is given, and can change much with that order.", "The remaining notes are on the crystal's structure and ground state.", "r²SCAN can give a metal moments that are too large, or that the real one lacks, and can choose the wrong order."], "caution": "Some of these results are doubtful; see the notes after them.", "structure": {"cell": {"a": 12.062, "b": 3.965, "c": 8.494, "beta": 90.6}, "sites": [["Cr", "2a", 0, 0, 0], ["Cr", "2d", 0, 0.5, 0.5], ["Ac", "4i", 0.2286, 0, 0.699], ["O", "4i", 0.3391, 0, 0.4459], ["Se", "4i", 0.0429, 0, 0.3037], ["Se", "4i", 0.3662, 0, 0.0274]], "relaxed_in": "r²SCAN", "starting_structure": "a guess, made by putting other elements into another crystal's structure, and relaxing or resizing it with learned potentials"}, "values": {"plasma_frequency_eV": 0.8, "rms_fermi_velocity_1e5_m_per_s": 2.27, "resistivity_times_mean_free_path_1e-16_ohm_m2": 213, "lowest_plasma_frequency_eV": 0.59, "highest_plasma_frequency_eV": 0.91, "resistivity_times_mean_free_path_along_best_axis_1e-16_ohm_m2": 184, "resistivity_times_mean_free_path_along_worst_axis_1e-16_ohm_m2": 255}, "ground_state": {"method": "r²SCAN", "program": "dft", "energy_above_hull_meV_per_atom": 0, "magnetic_order": "antiferromagnetic", "kind_of_order_is_decided_in_this_method": false}, "notes_on_the_results": {"notes": ["The plasma frequency is 0.91 eV along b, 0.85 along a and 0.59 normal to the ab plane, with a root mean square of 0.80. On their own k-mesh, these sums have 0.095 states per eV and atom at the Fermi level.", "The resistivity times λ is 184 × 10⁻¹⁶ Ω m² along b, 212 at 3° from c and 255 at 3° from the normal to the bc plane, with a harmonic mean of 213.", "In this method it has few carriers, whose number rests on a slight overlap of the bands, so these figures are only rough.", "The remaining notes are on the crystal's structure and ground state.", "The magnetic order is undecided, since the lowest states are too close to rank with confidence.", "The ground state's bands, in r²SCAN, touch or overlap only slightly, and that functional can close a real gap."]}, "run_times": {"this_property": ["r²SCAN single point with band energies, 9 runs (20 atoms, 216 k-points, spin-polarised): from 2.4 min (bands at 59 k-points) to 8.3 min (bands at 320 k-points) on 16 vCPUs, summing to 46 min.", "BoltzTraP2, band interpolation and Boltzmann transport, 4 runs (20 atoms, 4 bands): from 2 s (59 irreducible k-points) to 9 s (1,068 irreducible k-points) on 4 vCPUs (Intel Xeon), summing to 17 s.", "Together these used 12 vCPU-hours."]}}